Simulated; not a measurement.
{"formula": "K4OsO4", "space_group": "I4/m", "property": "altermagnetism and spin splitting", "method": {"name": "r²SCAN", "program": "dft", "known_error": "Its classing of a given order agreed with a second analysis for all 137 antiferromagnets in our tests, so it is as sure as the calculated order and structure."}, "notes": ["These values belong to the calculated collinear order, which may well not be the real one, and another order would have others.", "The values leave out spin–orbit coupling.", "The remaining notes are on the crystal's structure and ground state.", "With spin–orbit coupling a gap in r²SCAN is usually too narrow, so it needn't be nearer the real one than the gap without.", "The magnetic orders were compared without spin–orbit coupling, which is strong on Os, and can change which is lowest.", "r²SCAN can choose the wrong magnetic order, or give one to a crystal that really has none."], "caution": "The crystal's structure or ground state is in some doubt; see the notes after the results.", "structure": {"cell": {"a": 7.76, "c": 5.413}, "sites": [["K", "8h", 0.2062, 0.4105, 0], ["Os", "2a", 0, 0, 0], ["O", "8h", 0.0745, 0.767, 0]], "relaxed_in": "r²SCAN", "starting_structure": "a guess, made by putting other elements into another crystal's structure, and relaxing or resizing it with learned potentials"}, "values": {"is_altermagnet": false, "largest_spin_moment_within_a_sphere_μB": 0.81}, "ground_state": {"method": "r²SCAN", "program": "dft", "energy_above_hull_meV_per_atom": 0, "magnetic_order": "antiferromagnetic"}, "notes_on_the_results": {"notes": ["In the calculated order, spins are opposed in all of the Os–Os pairs at 5.41 Å and in half at 6.12 Å. The real crystal's pattern can be another.", "It isn't an altermagnet, since a translation takes one spin's atoms to the other's, which makes the two spins' bands the same at every k-point. None of the orders that were searched is one.", "The remaining notes are on the crystal's structure and ground state.", "Without a U, the gap in r²SCAN of a compound with moments on an open d shell can be several times too narrow."]}}